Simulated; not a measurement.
{"formula": "Rb6MnS4", "space_group": "P6_3mc", "property": "effective masses", "method": {"name": "r²SCAN+rVV10 without spin–orbit coupling or phonons, as the bare bands' conductivity masses, averaged over each edge's carriers at 300 K", "program": "The DFT code and BoltzTraP2 26.3.1", "known_error": "We have no test on magnets or on bands as narrow as its holes', whose masses depend strongly on the functional, and whose real carriers often hop as small polarons."}, "notes": ["A carrier's mass is the harmonic mean over directions.", "The distance to the next band is the least at one k-point, among the states within 0.1 eV of the edge.", "The masses are averaged over magnetic domains.", "The moments are held in their order, which a real crystal may have lost at 300 K. Another order, even of nearly the same energy, can halve or double a heavy mass.", "The remaining notes are on the crystal's structure and ground state.", "Without a U, the gap in r²SCAN+rVV10 of a compound with moments on an open d shell can be several times too narrow.", "r²SCAN+rVV10 can choose the wrong magnetic order, or give one to a crystal that really has none."], "structure": {"cell": {"a": 10.182, "c": 7.917}, "sites": [["Rb", "6c", 0.1466, 0.8534, 0], ["Rb", "6c", 0.471, 0.529, 0.3169], ["Mn", "2b", "1/3", "2/3", 0.7034], ["S", "2b", "1/3", "2/3", 0.0146], ["S", "6c", 0.1999, 0.8001, 0.6077]], "relaxed_in": "r²SCAN+rVV10", "starting_structure": "a guess, made by putting other elements into another crystal's structure, and relaxing or resizing it with learned potentials"}, "values": {"electron_mass_mₑ": 0.5, "electron_masses_by_direction_mₑ": {"in the ab plane": 0.49, "along c": 0.51}, "electron_density_of_states_mass_mₑ": 0.47, "effective_density_of_conduction_states_at_300_K_per_cm3": 8.1e+18, "distance_to_the_next_conduction_band_of_its_spin_eV": 0.25, "hole_mass_mₑ": 12, "hole_masses_by_direction_mₑ": {"in the ab plane": 44, "along c": 5.0}, "hole_density_of_states_mass_mₑ": 7.5, "effective_density_of_valence_states_at_300_K_per_cm3": 5.1e+20, "distance_to_the_next_valence_band_of_its_spin_eV": 0.0}, "ground_state": {"method": "r²SCAN+rVV10", "program": "dft", "energy_above_hull_meV_per_atom": 0, "magnetic_order": "antiferromagnetic"}, "notes_on_the_results": {"notes": ["The magnetic cell is twice as large as the crystal's primitive cell. That folds the bands, so the next band can be the same one, brought from another wavevector.", "The remaining notes are on the crystal's structure and ground state.", "The spins lie 7.1 Å or more apart and hardly couple, so they would be paramagnetic at all but the lowest temperatures."]}, "run_times": {"this_property": ["r²SCAN+rVV10 single point with band energies, 6 runs (44 atoms, 40 k-points, spin-polarised): from 2.1 min (bands at 9 k-points) to 24 min (bands at 320 k-points) on 16 vCPUs (Intel Xeon), summing to 57 min.", "BoltzTraP2, band interpolation and Boltzmann transport (44 atoms, 16 bands, 150 irreducible k-points): 5 s on 4 vCPUs (Intel Xeon).", "Together these used 15 vCPU-hours."]}}